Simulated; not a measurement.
{"series": "Wet etching of Si(NH₂)₃–NH₂ by H₃PO₄", "what_changes": "the number of explicit waters", "about": "These values are gathered from the members' own records, and the series may have further members that aren't given here. A pair of members is compared in the methods that have both. The methods disagree on it if two put it in opposite orders, each by more than any stated margin, and it's otherwise too close to tell if one is within that margin. Signs are counted likewise. A percentage is null where the mean size is within the margin. Agreement between methods doesn't show that they're right.", "quantities": [{"quantity": "the free-energy barrier at 25 °C, in kJ/mol, as the largest rise from the separate reactants, their complex or an intermediate", "methods_and_checks": ["Each cluster is a free molecule, whose name gives the bond that breaks after a dash, or as atoms 1 and 2 of its SMILES, and one step's rate isn't a film's etch rate. The functionals' values are def2-TZVPD single points by PySCF 2.15.1, in SMD water unless another continuum is named, on B3LYP-D4's structures, which a learned potential proposed, and with B3LYP-D4's vibrations. Any CCSD(T) is Psi4 1.11's DLPNO, with MP2's correction to the basis limit and ωB97M-V's solvation. The separate reactants are the cluster alone, and the etchant with its waters, each at 1 mol/L but for water, which is pure. Every method's barrier is along the path whose top is the lowest found by ωB97M-V, though it may start from a minimum beside that path, and every method's highest free energy is on that same path, which needn't be the lowest by the other methods. These calculations missed their check against measurements. ωB97M-V's barriers are 13 kJ/mol (17%) off on average for molecules in water, and order 49 of 53 clearly different pairs rightly, but its differences are about as far off as the measured ones are large. Against films' etch rates it's 27 kJ/mol (30%) off for Si, Ge and their compounds, and 44 (54%) too low for metals' oxides. It orders only 24 of 35 clear pairs of films rightly, and wrongly makes nitride faster than silica in dilute HF, and Ge slower than Si in H₂O₂."], "members": [{"member": "no further water molecules", "note": "Associative.", "ωB97M-V": 33.2, "PBE0-D3(BJ)": 38.1, "r²SCAN-D4": 37.4, "LC-ωPBE-D3(BJ)": 40.2, "CCSD(T)": 36.1, "ωB97M-V in C-PCM": 26.2}, {"member": "1 further water molecule", "note": "Associative.", "ωB97M-V": 37.6, "PBE0-D3(BJ)": 43.6, "r²SCAN-D4": 43.5, "LC-ωPBE-D3(BJ)": 45.5, "CCSD(T)": 41.1, "ωB97M-V in C-PCM": 27.5}, {"member": "2 further water molecules", "note": "Associative.", "ωB97M-V": 44.7, "PBE0-D3(BJ)": 49.5, "r²SCAN-D4": 49.2, "ωB97M-V in C-PCM": 42.9}, {"member": "3 further water molecules", "note": "Associative.", "ωB97M-V": 41.2, "PBE0-D3(BJ)": 43.9, "r²SCAN-D4": 42.2, "LC-ωPBE-D3(BJ)": 40.1, "CCSD(T)": 45.8}, {"member": "4 further water molecules", "note": "Associative.", "ωB97M-V": 49.6, "PBE0-D3(BJ)": 52.6, "r²SCAN-D4": 50.5, "LC-ωPBE-D3(BJ)": 56.7, "ωB97M-V in C-PCM": 56.8}, {"member": "6 further water molecules", "note": "Associative.", "ωB97M-V": 40.7, "PBE0-D3(BJ)": 46.9, "r²SCAN-D4": 47.0, "LC-ωPBE-D3(BJ)": 48.0, "ωB97M-V in C-PCM": 36.1}]}, {"quantity": "the path's highest free energy above the separate reactants at 25 °C, in kJ/mol", "methods_and_checks": ["Each cluster is a free molecule, whose name gives the bond that breaks after a dash, or as atoms 1 and 2 of its SMILES, and one step's rate isn't a film's etch rate. The functionals' values are def2-TZVPD single points by PySCF 2.15.1, in SMD water unless another continuum is named, on B3LYP-D4's structures, which a learned potential proposed, and with B3LYP-D4's vibrations. Any CCSD(T) is Psi4 1.11's DLPNO, with MP2's correction to the basis limit and ωB97M-V's solvation. The separate reactants are the cluster alone, and the etchant with its waters, each at 1 mol/L but for water, which is pure. Every method's barrier is along the path whose top is the lowest found by ωB97M-V, though it may start from a minimum beside that path, and every method's highest free energy is on that same path, which needn't be the lowest by the other methods. These calculations missed their check against measurements. ωB97M-V's barriers are 13 kJ/mol (17%) off on average for molecules in water, and order 49 of 53 clearly different pairs rightly, but its differences are about as far off as the measured ones are large. Against films' etch rates it's 27 kJ/mol (30%) off for Si, Ge and their compounds, and 44 (54%) too low for metals' oxides. It orders only 24 of 35 clear pairs of films rightly, and wrongly makes nitride faster than silica in dilute HF, and Ge slower than Si in H₂O₂."], "members": [{"member": "no further water molecules", "ωB97M-V": -13.8, "PBE0-D3(BJ)": -19.2, "r²SCAN-D4": -20.5, "LC-ωPBE-D3(BJ)": -19.0, "CCSD(T)": -8.9, "ωB97M-V in C-PCM": 1.7}, {"member": "1 further water molecule", "ωB97M-V": -4.5, "PBE0-D3(BJ)": -13.4, "r²SCAN-D4": -13.0, "LC-ωPBE-D3(BJ)": -10.2, "CCSD(T)": -0.5, "ωB97M-V in C-PCM": 15.3}, {"member": "2 further water molecules", "ωB97M-V": 0.2, "r²SCAN-D4": -8.2, "LC-ωPBE-D3(BJ)": -5.7, "ωB97M-V in C-PCM": 18.8}, {"member": "3 further water molecules", "ωB97M-V": 2.7, "PBE0-D3(BJ)": -4.7, "r²SCAN-D4": -5.8, "LC-ωPBE-D3(BJ)": -2.1, "CCSD(T)": 8.0, "ωB97M-V in C-PCM": 14.3}, {"member": "4 further water molecules", "PBE0-D3(BJ)": 1.9, "r²SCAN-D4": 1.1, "LC-ωPBE-D3(BJ)": 2.2, "ωB97M-V in C-PCM": 26.8}, {"member": "6 further water molecules", "ωB97M-V": 1.4, "PBE0-D3(BJ)": -1.7, "r²SCAN-D4": -1.9, "LC-ωPBE-D3(BJ)": -4.7, "ωB97M-V in C-PCM": 26.4}]}]}